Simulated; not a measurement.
{"material": "P4₂/nmc HfO₂(101) on P6₃/mmc MoS₂(0001)", "family": "junctions of semiconductors and insulators", "design": {"substrate": "MoS2", "film": "HfO2 P4_2/nmc", "fit": 1}, "method": "One abrupt interface between two stoichiometric slabs in vacuum, at 0 K, with the film strained to the substrate. Indices are on the axes of each space group's standard setting. Each crystal was relaxed beforehand in r²SCAN+rVV10 in VASP. The learned potential PET-MAD ranked its faces and endings, and with D3 chose the arrangement, and but for magnetic metals and some other magnets set the film's thinning and inner displacements and each slab's far face, which DFT holds as they are. r²SCAN+rVV10 in our DFT code (PAW, 480 eV, dipole correction) relaxed up to 6 Å on each side of the interface, and the same atoms of each slab alone, for up to three pairs of endings. The values are those of the pair with the highest work of separation less the cost of its two cuts, which is the potential's less what the bare slabs gain in DFT. Band edges are those of the unstrained bulk crystals in HSE06, plus any spin–orbit shift from r²SCAN in VASP, lined up by the atoms' potentials in each slab's middle, and followed to the interface along any field there.", "check_against_measurements": {"summary": "The valence offsets were compared with published measurements on 103 pairs, whatever face was measured, and the conduction offsets on 40, many of them derived from measured gaps. They were 0.91 and 0.93 eV off (root mean square). Half of the valence offsets were within 0.38 eV, but 19 missed by over 1 eV, and the worst by 3.9 eV. Sorted afterwards, those with a face that is said to be made neutral by a partly filled plane, or with a warning of a field, did no better than predicting no change, and those with a gap of over 6 eV were about 1.2 eV off. The work and the dipole are unchecked. About a fifth of the library was added after this comparison: most of its magnets, ordered alloys and semimetals, every crystal of over 24 atoms, and those with Pr, Nd or a noble gas.", "properties": {"valence offset": {"bar": "missed, with a mean error in a change of 0.92 eV, against a bar of 0.35 and 1.76 for predicting no change", "least_change_taken_as_resolved": "0.95 eV"}, "conduction offset": {"bar": "missed, with a mean error in a change of 0.70 eV, against a bar of 0.35 and 1.42 for predicting no change", "least_change_taken_as_resolved": "0.95 eV"}}}, "warnings": ["Nothing tests how far the two crystals would react in time, or whether this interface could be grown. Other faces, endings or oxygen contents can give very different values."], "substrate": {"formula": "MoS2", "space_group": "P6_3/mmc", "lattice_lengths_A": [3.175, 3.175, 12.402], "face": "(0001)", "cells_in_the_ending": 1, "outer_planes_before_relaxing": "S, Mo at 1.6 Å", "on_the_relaxed_bare_face": "each element's outermost atom lies at a depth of 0.0 Å for S and 1.6 Å for Mo", "hse06_gap_eV": 1.45, "r2scan_rvv10_gap_without_spin_orbit_coupling_eV": 1.01, "spin_orbit_coupling_included": true, "bare_ionisation_energy_eV": 5.73, "bare_electron_affinity_eV": 4.29}, "film": {"formula": "HfO2", "space_group": "P4_2/nmc", "lattice_lengths_A": [3.564, 3.564, 5.152], "face": "(101)", "cells_in_the_ending": 1, "outer_planes_before_relaxing": "O₂, Hf₂ at 0.9 Å, O₂ at 1.6 Å, O₂ at 3.1 Å", "on_the_relaxed_bare_face": "each element's outermost atom lies at a depth of 0.0 Å for O and 0.8 Å for Hf", "note": "The lattice lengths are the unstrained crystal's, and the bare levels the strained film's.", "hse06_gap_eV": 6.3, "r2scan_rvv10_gap_without_spin_orbit_coupling_eV": 5.16, "spin_orbit_coupling_included": true, "bare_ionisation_energy_eV": 8.15, "bare_electron_affinity_eV": 1.85}, "fit": "3 cells of HfO₂(101) on 8 of MoS₂(0001), with [10-1] along [11-20], in 69.8 Å² and 222 atoms; the film is strained by +2.9% and +1.4% in the plane and −2.0% along its normal", "values": {"valence_offset_eV": -2.39, "conduction_offset_eV": 2.47, "work_of_separation_J_per_m2": 0.36, "shortest_distance_across_A": 2.92, "interface_dipole_eV": 0.03, "alignment": "straddling (type I), with the lower conduction edge in MoS₂ and the higher valence edge in MoS₂"}, "standard_errors": {}, "definitions": {"valence_offset_eV": "The film's valence edge less the substrate's.", "conduction_offset_eV": "The film's conduction edge less the substrate's.", "work_of_separation_J_per_m2": "The energy to part the interface into two relaxed slabs, with the film still strained.", "shortest_distance_across_A": "The shortest distance between an atom of the substrate and one of the film.", "interface_dipole_eV": "How far joining raises the film's levels against the substrate's, from where a common vacuum level puts them."}, "search": ["the learned potential PET-MAD, with D3's dispersion, relaxed 32 placings, and has a work of separation of 0.43 J/m² for this one", "MoS₂ ends, before relaxing and in one cell of its face, in S, Mo at 1.6 Å", "HfO₂ ends, before relaxing and in one cell of its face, in O₂, Hf₂ at 0.9 Å, O₂ at 1.6 Å, O₂ at 3.1 Å"], "other_endings": [], "bonding": "shortest distance across 2.92 Å (O–S, the film's atom first); contacts within 1.17 times their covalent radii and 0.7 Å of both atoms' shortest: none", "structure": {"cell_A": [[6.35, 0.0, 0.0], [0.0, 10.998, 0.0], [0.0, 0.0, 57.6]], "symbols": "S Mo S S Mo S S Mo S S Mo S S Mo S S Mo S S Mo S S Mo S S Mo S S Mo S S Mo S S Mo S S Mo S S Mo S S Mo S S Mo S S Mo S S Mo S S Mo S S Mo S S Mo S S Mo S S Mo S S Mo S S Mo S S Mo S S Mo S S Mo S S Mo S S Mo S S Mo S S Mo S O O Hf Hf O O O O Hf Hf O O O O Hf Hf O O O O Hf Hf O O O O Hf Hf O O O O Hf Hf O O O O Hf Hf O O O O Hf Hf O O O O Hf Hf O O O O Hf Hf O O O O Hf Hf O O O O Hf Hf O O O O Hf Hf O O O O Hf Hf O O O O Hf Hf O O O O Hf Hf O O O O Hf Hf O O O O Hf Hf O O O O Hf Hf O O O O Hf Hf O O O O Hf Hf O O", "substrate_atoms": 96, "positions_from_the_learned_potential_A": [[1.59, 0.92, 7.18], [6.35, 1.83, 8.74], [1.59, 0.92, 10.29], [-0.0, 1.83, 13.34], [1.59, 0.92, 14.9], [-0.0, 1.83, 16.45], [1.59, 0.92, 19.54], [-0.0, 1.83, 21.1], [1.59, 0.92, 22.65], [6.34, 1.85, 25.69], [1.59, 0.95, 27.25], [6.34, 1.87, 28.8], [4.76, 0.92, 7.18], [3.17, 1.83, 8.74], [4.76, 0.92, 10.29], [3.17, 1.83, 13.34], [4.76, 0.92, 14.9], [3.17, 1.83, 16.45], [4.76, 0.92, 19.54], [3.17, 1.83, 21.1], [4.76, 0.92, 22.65], [3.18, 1.84, 25.68], [4.76, 0.93, 27.25], [3.17, 1.87, 28.8], [3.17, 3.67, 7.18], [1.59, 4.58, 8.74], [3.17, 3.67, 10.29], [1.59, 4.58, 13.34], [3.17, 3.67, 14.9], [1.59, 4.58, 16.45], [3.17, 3.67, 19.54], [1.59, 4.58, 21.1], [3.17, 3.67, 22.65], [1.59, 4.59, 25.66], [3.18, 3.69, 27.22], [1.6, 4.59, 28.77], [1.59, 6.42, 7.18], [6.35, 7.33, 8.74], [1.59, 6.42, 10.29], [-0.0, 7.33, 13.34], [1.59, 6.42, 14.9], [-0.0, 7.33, 16.45], [1.59, 6.42, 19.54], [-0.0, 7.33, 21.1], [1.59, 6.42, 22.65], [6.35, 7.36, 25.66], [1.57, 6.44, 27.21], [6.35, 7.35, 28.79], [6.35, 3.67, 7.18], [4.76, 4.58, 8.74], [6.35, 3.67, 10.29], [4.76, 4.58, 13.34], [6.35, 3.67, 14.9], [4.76, 4.58, 16.45], [6.35, 3.67, 19.54], [4.76, 4.58, 21.1], [6.35, 3.67, 22.65], [4.77, 4.61, 25.66], [0.0, 3.69, 27.22], [4.78, 4.63, 28.76], [4.76, 6.42, 7.18], [3.17, 7.33, 8.74], [4.76, 6.42, 10.29], [3.17, 7.33, 13.34], [4.76, 6.42, 14.9], [3.17, 7.33, 16.45], [4.76, 6.42, 19.54], [3.17, 7.33, 21.1], [4.76, 6.42, 22.65], [3.16, 7.36, 25.67], [4.76, 6.45, 27.22], [3.15, 7.34, 28.77], [3.17, 9.17, 7.18], [1.59, 10.08, 8.74], [3.17, 9.17, 10.29], [1.59, 10.08, 13.34], [3.17, 9.16, 14.9], [1.59, 10.08, 16.45], [3.17, 9.16, 19.54], [1.59, 10.08, 21.1], [3.17, 9.16, 22.65], [1.59, 10.11, 25.69], [3.17, 9.18, 27.24], [1.6, 10.12, 28.8], [6.35, 9.17, 7.18], [4.76, 10.08, 8.74], [6.35, 9.17, 10.29], [4.76, 10.08, 13.34], [-0.0, 9.16, 14.9], [4.76, 10.08, 16.45], [-0.0, 9.16, 19.54], [4.76, 10.08, 21.1], [-0.0, 9.16, 22.65], [4.76, 10.1, 25.69], [0.01, 9.18, 27.24], [4.77, 10.07, 28.79], [4.16, 8.62, 50.42], [0.57, 7.17, 50.11], [2.84, 7.33, 49.42], [5.96, 9.0, 49.57], [2.05, 9.09, 48.9], [4.66, 6.87, 48.6], [6.19, 8.76, 47.56], [2.53, 7.24, 47.21], [4.85, 7.2, 46.6], [1.68, 9.1, 46.69], [4.02, 9.01, 46.08], [0.36, 6.99, 45.78], [1.84, 8.95, 44.63], [4.55, 7.12, 44.34], [0.55, 7.12, 43.73], [3.71, 8.95, 43.8], [6.05, 8.95, 43.21], [2.42, 7.12, 42.91], [3.89, 8.95, 41.76], [0.25, 7.12, 41.46], [2.61, 7.12, 40.86], [5.76, 8.95, 40.93], [1.76, 8.95, 40.34], [4.48, 7.12, 40.03], [5.95, 8.95, 38.89], [2.31, 7.12, 38.59], [4.66, 7.12, 37.99], [1.47, 8.95, 38.06], [3.81, 8.95, 37.46], [0.18, 7.12, 37.16], [1.65, 9.04, 36.01], [4.36, 7.08, 35.7], [0.37, 6.99, 35.11], [3.51, 8.88, 35.17], [5.86, 8.86, 34.55], [2.22, 7.28, 34.23], [3.71, 9.2, 33.16], [0.0, 6.97, 32.94], [2.43, 7.06, 32.23], [5.57, 8.72, 32.38], [1.44, 8.85, 31.72], [4.28, 7.36, 31.44], [4.16, 1.28, 50.42], [0.57, 10.84, 50.11], [2.84, 0.0, 49.42], [5.96, 1.67, 49.57], [2.05, 1.76, 48.9], [4.66, 10.53, 48.6], [6.19, 1.43, 47.56], [2.53, 10.91, 47.21], [4.85, 10.87, 46.6], [1.68, 1.77, 46.69], [4.02, 1.68, 46.08], [0.36, 10.65, 45.78], [1.84, 1.61, 44.63], [4.55, 10.79, 44.34], [0.55, 10.79, 43.73], [3.71, 1.62, 43.8], [6.05, 1.62, 43.21], [2.42, 10.79, 42.91], [3.89, 1.61, 41.76], [0.25, 10.79, 41.46], [2.61, 10.79, 40.86], [5.76, 1.62, 40.93], [1.76, 1.62, 40.34], [4.48, 10.79, 40.03], [5.95, 1.61, 38.89], [2.31, 10.79, 38.59], [4.66, 10.79, 37.99], [1.47, 1.62, 38.06], [3.81, 1.62, 37.46], [0.18, 10.79, 37.16], [1.64, 1.7, 36.01], [4.35, 10.73, 35.72], [0.33, 10.67, 35.1], [3.51, 1.54, 35.22], [5.83, 1.5, 34.56], [2.17, 10.93, 34.24], [3.69, 1.88, 33.25], [6.32, 10.68, 32.81], [2.34, 10.74, 32.21], [5.47, 1.47, 32.32], [1.47, 1.6, 31.72], [4.11, 0.22, 31.37], [4.16, 4.95, 50.42], [0.57, 3.51, 50.11], [2.84, 3.67, 49.42], [5.96, 5.33, 49.57], [2.05, 5.42, 48.9], [4.66, 3.2, 48.6], [6.19, 5.09, 47.56], [2.53, 3.58, 47.21], [4.85, 3.54, 46.6], [1.68, 5.44, 46.69], [4.02, 5.34, 46.08], [0.36, 3.32, 45.78], [1.84, 5.28, 44.63], [4.55, 3.46, 44.34], [0.55, 3.45, 43.73], [3.71, 5.29, 43.8], [6.05, 5.28, 43.21], [2.42, 3.45, 42.91], [3.89, 5.28, 41.76], [0.25, 3.46, 41.46], [2.61, 3.45, 40.86], [5.76, 5.29, 40.93], [1.76, 5.28, 40.34], [4.48, 3.45, 40.03], [5.95, 5.28, 38.89], [2.31, 3.46, 38.59], [4.66, 3.45, 37.99], [1.47, 5.29, 38.06], [3.81, 5.28, 37.46], [0.18, 3.45, 37.16], [1.66, 5.43, 36.02], [4.35, 3.4, 35.73], [0.33, 3.3, 35.1], [3.52, 5.21, 35.2], [5.84, 5.17, 34.6], [2.17, 3.63, 34.28], [3.71, 5.45, 33.18], [6.35, 3.34, 32.91], [2.42, 3.4, 32.26], [5.55, 5.08, 32.38], [1.47, 5.24, 31.74], [4.27, 3.63, 31.43]], "relaxed_positions_A": [[1.59, 0.92, 7.18], [6.35, 1.83, 8.74], [1.59, 0.92, 10.29], [0.0, 1.83, 13.34], [1.59, 0.92, 14.9], [0.0, 1.83, 16.45], [1.59, 0.92, 19.54], [0.0, 1.83, 21.1], [1.59, 0.92, 22.65], [6.33, 1.83, 25.73], [1.58, 0.94, 27.29], [6.32, 1.86, 28.85], [4.76, 0.92, 7.18], [3.17, 1.83, 8.74], [4.76, 0.92, 10.29], [3.17, 1.83, 13.34], [4.76, 0.92, 14.9], [3.17, 1.83, 16.45], [4.76, 0.92, 19.54], [3.17, 1.83, 21.1], [4.76, 0.92, 22.65], [3.17, 1.84, 25.72], [4.75, 0.92, 27.29], [3.17, 1.86, 28.83], [3.17, 3.67, 7.18], [1.59, 4.58, 8.74], [3.17, 3.67, 10.29], [1.59, 4.58, 13.34], [3.17, 3.67, 14.9], [1.59, 4.58, 16.45], [3.17, 3.67, 19.54], [1.59, 4.58, 21.1], [3.17, 3.67, 22.65], [1.58, 4.58, 25.7], [3.18, 3.68, 27.26], [1.58, 4.58, 28.8], [1.59, 6.42, 7.18], [6.35, 7.33, 8.74], [1.59, 6.42, 10.29], [0.0, 7.33, 13.34], [1.59, 6.42, 14.9], [0.0, 7.33, 16.45], [1.59, 6.42, 19.54], [0.0, 7.33, 21.1], [1.59, 6.42, 22.65], [6.34, 7.35, 25.7], [1.57, 6.42, 27.25], [6.34, 7.33, 28.82], [6.35, 3.67, 7.18], [4.76, 4.58, 8.74], [6.35, 3.67, 10.29], [4.76, 4.58, 13.34], [6.35, 3.67, 14.9], [4.76, 4.58, 16.45], [6.35, 3.67, 19.54], [4.76, 4.58, 21.1], [6.35, 3.67, 22.65], [4.76, 4.6, 25.7], [-0.01, 3.68, 27.26], [4.76, 4.62, 28.8], [4.76, 6.42, 7.18], [3.17, 7.33, 8.74], [4.76, 6.42, 10.29], [3.17, 7.33, 13.34], [4.76, 6.42, 14.9], [3.17, 7.33, 16.45], [4.76, 6.42, 19.54], [3.17, 7.33, 21.1], [4.76, 6.42, 22.65], [3.16, 7.36, 25.71], [4.75, 6.44, 27.25], [3.14, 7.33, 28.81], [3.17, 9.17, 7.18], [1.59, 10.08, 8.74], [3.17, 9.17, 10.29], [1.59, 10.08, 13.34], [3.17, 9.16, 14.9], [1.59, 10.08, 16.45], [3.17, 9.16, 19.54], [1.59, 10.08, 21.1], [3.17, 9.16, 22.65], [1.59, 10.11, 25.73], [3.17, 9.18, 27.28], [1.59, 10.11, 28.84], [6.35, 9.17, 7.18], [4.76, 10.08, 8.74], [6.35, 9.17, 10.29], [4.76, 10.08, 13.34], [0.0, 9.16, 14.9], [4.76, 10.08, 16.45], [0.0, 9.16, 19.54], [4.76, 10.08, 21.1], [0.0, 9.16, 22.65], [4.76, 10.09, 25.73], [-0.0, 9.18, 27.28], [4.77, 10.07, 28.83], [4.15, 8.6, 50.49], [0.56, 7.16, 50.18], [2.83, 7.32, 49.49], [5.95, 8.98, 49.65], [2.04, 9.07, 48.97], [4.65, 6.85, 48.67], [6.19, 8.74, 47.63], [2.52, 7.23, 47.28], [4.85, 7.19, 46.67], [1.67, 9.09, 46.76], [4.02, 8.99, 46.15], [0.36, 6.97, 45.85], [1.83, 8.93, 44.7], [4.54, 7.11, 44.41], [0.55, 7.1, 43.8], [3.7, 8.94, 43.87], [6.05, 8.93, 43.28], [2.42, 7.1, 42.98], [3.89, 8.93, 41.83], [0.25, 7.11, 41.53], [2.6, 7.1, 40.93], [5.76, 8.94, 41.0], [1.75, 8.93, 40.41], [4.47, 7.1, 40.1], [5.94, 8.93, 38.96], [2.3, 7.11, 38.66], [4.66, 7.1, 38.06], [1.46, 8.94, 38.13], [3.81, 8.93, 37.53], [0.18, 7.1, 37.23], [1.65, 9.03, 36.08], [4.37, 7.06, 35.78], [0.37, 6.96, 35.19], [3.51, 8.86, 35.24], [5.85, 8.83, 34.63], [2.23, 7.26, 34.32], [3.71, 9.19, 33.23], [0.02, 6.95, 33.03], [2.43, 7.03, 32.32], [5.58, 8.7, 32.48], [1.44, 8.83, 31.8], [4.29, 7.34, 31.53], [4.15, 1.27, 50.49], [0.56, 10.82, 50.18], [2.83, -0.01, 49.49], [5.95, 1.65, 49.65], [2.04, 1.74, 48.97], [4.65, 10.52, 48.67], [6.19, 1.41, 47.63], [2.52, 10.89, 47.28], [4.85, 10.85, 46.67], [1.67, 1.76, 46.76], [4.02, 1.66, 46.15], [0.36, 10.64, 45.85], [1.83, 1.6, 44.7], [4.54, 10.77, 44.41], [0.55, 10.77, 43.8], [3.7, 1.61, 43.87], [6.05, 1.6, 43.28], [2.42, 10.77, 42.98], [3.89, 1.6, 41.83], [0.25, 10.77, 41.53], [2.6, 10.77, 40.93], [5.76, 1.61, 41.0], [1.75, 1.6, 40.41], [4.47, 10.77, 40.1], [5.94, 1.6, 38.96], [2.3, 10.77, 38.66], [4.66, 10.77, 38.06], [1.46, 1.61, 38.13], [3.81, 1.6, 37.53], [0.18, 10.77, 37.23], [1.63, 1.69, 36.08], [4.35, 10.71, 35.79], [0.33, 10.65, 35.17], [3.5, 1.52, 35.29], [5.83, 1.48, 34.64], [2.17, 10.93, 34.31], [3.7, 1.88, 33.33], [6.32, 10.66, 32.9], [2.35, 10.72, 32.3], [5.49, 1.46, 32.42], [1.46, 1.58, 31.81], [4.12, 0.21, 31.46], [4.15, 4.93, 50.49], [0.56, 3.49, 50.18], [2.83, 3.65, 49.49], [5.95, 5.32, 49.65], [2.04, 5.41, 48.97], [4.65, 3.18, 48.67], [6.19, 5.08, 47.63], [2.52, 3.56, 47.28], [4.85, 3.52, 46.67], [1.67, 5.42, 46.76], [4.02, 5.33, 46.15], [0.36, 3.31, 45.85], [1.83, 5.26, 44.7], [4.54, 3.44, 44.41], [0.55, 3.44, 43.8], [3.7, 5.27, 43.87], [6.05, 5.27, 43.28], [2.42, 3.44, 42.98], [3.89, 5.26, 41.83], [0.25, 3.44, 41.53], [2.6, 3.44, 40.93], [5.76, 5.27, 41.0], [1.75, 5.27, 40.41], [4.47, 3.44, 40.1], [5.94, 5.26, 38.96], [2.3, 3.44, 38.66], [4.66, 3.44, 38.06], [1.46, 5.27, 38.13], [3.81, 5.27, 37.53], [0.18, 3.44, 37.23], [1.66, 5.42, 36.09], [4.35, 3.38, 35.8], [0.33, 3.28, 35.18], [3.52, 5.19, 35.28], [5.83, 5.15, 34.67], [2.17, 3.62, 34.37], [3.69, 5.43, 33.26], [6.35, 3.32, 33.0], [2.43, 3.38, 32.35], [5.55, 5.07, 32.47], [1.46, 5.23, 31.81], [4.27, 3.64, 31.51]], "largest_force_eV_per_A": 0.045}, "run_times": ["structure search with the learned potential PET-MAD and D3 (222 atoms): 469 s on 16 vCPUs (AMD EPYC).", "r²SCAN+rVV10 potentials and edges of a bulk crystal in our DFT code, 2 runs (6 atoms): 4 to 5 s each on 16 vCPUs (AMD EPYC, Intel Xeon).", "HSE06 band edges of a bulk crystal in our DFT code, 2 runs (6 atoms): 6 to 7 s each on 16 vCPUs (AMD EPYC).", "r²SCAN+rVV10 relaxation of a slab in our DFT code, 3 runs (96 to 222 atoms): 50 to 1,603 s each on 16 vCPUs (AMD EPYC, Intel Xeon).", "r²SCAN+rVV10 single point of a slab in our DFT code, 3 runs (96 to 222 atoms): 45 to 460 s each on 16 vCPUs (AMD EPYC)."]}